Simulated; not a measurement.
{"series": "Single impacts of Xe on bare Pt(111), at 45° from the normal, aimed at point 15 of an evenly scattered sequence", "what_changes": "the impact's energy", "about": "These values are gathered from the members' own records, and the series may have further members that aren't given here. A pair of members is compared in the methods that have both. The methods disagree on it if two put it in opposite orders, each by more than any stated margin, and it's otherwise too close to tell if one is within that margin. Signs are counted likewise. A percentage is null where the mean size is within the margin. Agreement between methods doesn't show that they're right.", "quantities": [{"quantity": "the share of its energy that the projectile takes away, in %", "methods_and_checks": ["Each value is from one trajectory of a neutral atom into a slab at rest, by Born–Oppenheimer dynamics in VASP in the functional that is named. In r²SCAN this method passed our check against measured scattering and trapping of noble gases on Pt and W, which doesn't test damage or sputtering. The periodic cells are small, which can change what leaves and the damage. Such cells were tested against much larger ones with Ar, on a learned potential. Where either cell lost an atom off its top, both lost as many in about 70%. The counts of broken bonds differed by 28% of their mean. Bonds are judged by distance."], "members": [{"member": "4 eV", "note": "In r²SCAN: The Xe is reflected, and keeps 2.15 eV (53.8% of its energy). Nothing else leaves within 436 fs. No bond is left broken or new.", "r²SCAN": 53.8}, {"member": "6.8 eV", "note": "In r²SCAN: The Xe is reflected, and keeps 3.37 eV (49.5% of its energy). Nothing else leaves within 375 fs. No bond is left broken or new.", "r²SCAN": 49.5}, {"member": "14.3 eV", "note": "In r²SCAN: The Xe is reflected, and keeps 6.53 eV (45.7% of its energy). Nothing else leaves within 307 fs. No bond is left broken or new.", "r²SCAN": 45.7}]}, {"quantity": "the projectile's greatest depth beneath the host's highest atom, in Å", "methods_and_checks": ["Each value is from one trajectory of a neutral atom into a slab at rest, by Born–Oppenheimer dynamics in VASP in the functional that is named. In r²SCAN this method passed our check against measured scattering and trapping of noble gases on Pt and W, which doesn't test damage or sputtering."], "members": [{"member": "4 eV", "r²SCAN": -2.06}, {"member": "6.8 eV", "r²SCAN": -1.95}, {"member": "14.3 eV", "r²SCAN": -1.79}]}, {"quantity": "the greatest kinetic energy of any of the slab's atoms, in eV", "methods_and_checks": ["Each value is from one trajectory of a neutral atom into a slab at rest, by Born–Oppenheimer dynamics in VASP in the functional that is named. In r²SCAN this method passed our check against measured scattering and trapping of noble gases on Pt and W, which doesn't test damage or sputtering."], "members": [{"member": "4 eV", "r²SCAN": 0.98}, {"member": "6.8 eV", "r²SCAN": 2.25}, {"member": "14.3 eV", "r²SCAN": 5.94}]}, {"quantity": "the potential energy at the step with the greatest force on the projectile, in eV", "methods_and_checks": ["Single points in VASP on structures from one r²SCAN trajectory for each member, counted from the slab at rest and the projectile far away. All the methods share those structures, and what an impact leaves is partly chance, so their agreement doesn't make a jump between members a trend. No such energy has been checked against a measurement."], "members": [{"member": "4 eV", "r²SCAN": 1.95, "r²SCAN+rVV10": 1.63, "PBEsol": 1.5, "RPBE": 2.71}, {"member": "6.8 eV", "r²SCAN": 3.32, "r²SCAN+rVV10": 2.98, "PBEsol": 2.8, "RPBE": 4.12}, {"member": "14.3 eV", "r²SCAN": 6.79, "r²SCAN+rVV10": 6.47, "PBEsol": 6.21, "RPBE": 7.71}], "agreement": {"margin": 0.2, "all methods": {"on_each_member's_sign": {"agree": 3, "disagree": 0}, "on_each_pair's_order": {"agree": 3, "disagree": 0}}, "r²SCAN+rVV10 against r²SCAN": {"on_each_member's_sign": {"agree": 3, "disagree": 0}, "on_each_pair's_order": {"agree": 3, "disagree": 0}, "mean_difference": -0.327, "mean_absolute_difference_as_percent_of_the_mean_size": 8.1, "mean_absolute_difference_in_changes_between_members_as_percent_of_their_mean_size": 0.4}, "PBEsol against r²SCAN": {"on_each_member's_sign": {"agree": 3, "disagree": 0}, "on_each_pair's_order": {"agree": 3, "disagree": 0}, "mean_difference": -0.517, "mean_absolute_difference_as_percent_of_the_mean_size": 12.9, "mean_absolute_difference_in_changes_between_members_as_percent_of_their_mean_size": 2.7}, "RPBE against r²SCAN": {"on_each_member's_sign": {"agree": 3, "disagree": 0}, "on_each_pair's_order": {"agree": 3, "disagree": 0}, "mean_difference": 0.827, "mean_absolute_difference_as_percent_of_the_mean_size": 20.6, "mean_absolute_difference_in_changes_between_members_as_percent_of_their_mean_size": 3.3}}}]}